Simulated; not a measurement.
{"series": "On Co(0001) with an adatom, one Co atom takes one CO after another", "what_changes": "their number", "about": "These values are gathered from the members' own records, and the series may have further members that aren't given here. A pair of members is compared in the methods that have both. The methods disagree on it if two put it in opposite orders, each by more than any stated margin, and it's otherwise too close to tell if one is within that margin. Signs are counted likewise. A percentage is null where the mean size is within the margin. Agreement between methods doesn't show that they're right.", "quantities": [{"quantity": "the energy to take up the last ligand, in eV", "methods_and_checks": ["A model of a step in thermal atomic layer etching. Materials and reagents are varied systematically, so this pair needn't be a known or workable etch. Each value is the energy of its equation's right side less the left, so a large positive one is a very unfavourable step. What isn't in square brackets is a gas. Each gas is the one written molecule, though some would condense or form dimers, as those of Al and Ga do strongly. Plane-wave PAW DFT, with no zero-point terms. Learned potentials proposed the structures, r²SCAN+rVV10 converged them, and any other method is a single point on those. RPBE has no dispersion term, so can put a state that dispersion binds, as it does a large adsorbed molecule, far too high. This sort of step hasn't been checked against measurements on surfaces."], "members": [{"member": "1", "note": "[surface] + CO → [Co with 1 CO]. No carbonyl was checked against measurements, and these methods may all bind CO far too strongly. The hybrids bind two CO to gaseous CoCl₂, NiCl₂ and CuCl 24 to 59% more weakly than r²SCAN+rVV10 does. With 1 CO, a ligand lies over 0.3 Å nearer to a terrace atom than to the adatom, but still has a bond to both. With 1 CO, a CO is bound side-on, by its O too.", "r²SCAN+rVV10": -1.9, "rev-vdW-DF2": -1.76, "RPBE": -1.13}, {"member": "2", "note": "[Co with 1 CO] + CO → [Co with 2 CO]. No carbonyl was checked against measurements, and these methods may all bind CO far too strongly. The hybrids bind two CO to gaseous CoCl₂, NiCl₂ and CuCl 24 to 59% more weakly than r²SCAN+rVV10 does. With 1 CO, a ligand lies over 0.3 Å nearer to a terrace atom than to the adatom, but still has a bond to both. With 1 CO, a CO is bound side-on, by its O too. With 2 CO, a CO is bound side-on, by its O too.", "r²SCAN+rVV10": -2.12, "rev-vdW-DF2": -1.99, "RPBE": -1.33}, {"member": "3", "note": "No reliable value was found."}, {"member": "4", "note": "No reliable value was found."}], "agreement": {"margin": 0.03, "rev-vdW-DF2 against r²SCAN+rVV10": {"on_each_member's_sign": {"agree": 2, "disagree": 0}, "on_each_pair's_order": {"agree": 1, "disagree": 0}, "mean_difference": 0.135, "mean_absolute_difference_as_percent_of_the_mean_size": 6.7, "mean_absolute_difference_in_changes_between_members_as_percent_of_their_mean_size": 4.5}, "RPBE against r²SCAN+rVV10": {"on_each_member's_sign": {"agree": 2, "disagree": 0}, "on_each_pair's_order": {"agree": 1, "disagree": 0}, "mean_difference": 0.78, "mean_absolute_difference_as_percent_of_the_mean_size": 38.8, "mean_absolute_difference_in_changes_between_members_as_percent_of_their_mean_size": 9.1}}}, {"quantity": "the energy for the atom to leave with its ligands, in eV", "methods_and_checks": ["A model of a step in thermal atomic layer etching. Materials and reagents are varied systematically, so this pair needn't be a known or workable etch. Each value is the energy of its equation's right side less the left, so a large positive one is a very unfavourable step. What isn't in square brackets is a gas. Each gas is the one written molecule, though some would condense or form dimers, as those of Al and Ga do strongly. Plane-wave PAW DFT, with no zero-point terms. Learned potentials proposed the structures, r²SCAN+rVV10 converged them, and any other method is a single point on those. RPBE has no dispersion term, so can put a state that dispersion binds, as it does a large adsorbed molecule, far too high. This sort of step hasn't been checked against measurements on surfaces."], "members": [{"member": "1", "note": "[Co with 1 CO] → [flat surface] + Co(CO). No carbonyl was checked against measurements, and these methods may all bind CO far too strongly. The hybrids bind two CO to gaseous CoCl₂, NiCl₂ and CuCl 24 to 59% more weakly than r²SCAN+rVV10 does. With 1 CO, a ligand lies over 0.3 Å nearer to a terrace atom than to the adatom, but still has a bond to both. With 1 CO, a CO is bound side-on, by its O too.", "r²SCAN+rVV10": 4.27, "rev-vdW-DF2": 3.72, "RPBE": 2.79}, {"member": "2", "note": "[Co with 2 CO] → [flat surface] + Co(CO)₂. No carbonyl was checked against measurements, and these methods may all bind CO far too strongly. The hybrids bind two CO to gaseous CoCl₂, NiCl₂ and CuCl 24 to 59% more weakly than r²SCAN+rVV10 does. With 2 CO, a CO is bound side-on, by its O too.", "r²SCAN+rVV10": 4.24, "rev-vdW-DF2": 3.66, "RPBE": 2.24}, {"member": "3", "note": "No reliable value was found."}, {"member": "4", "note": "[Co with 4 CO] → [flat surface] + Co(CO)₄. No carbonyl was checked against measurements, and these methods may all bind CO far too strongly. The hybrids bind two CO to gaseous CoCl₂, NiCl₂ and CuCl 24 to 59% more weakly than r²SCAN+rVV10 does. By a learned potential, the surface with 4 CO on its Co atom is metastable by about 0.5 eV.", "r²SCAN+rVV10": 3.78, "rev-vdW-DF2": 3.28, "RPBE": 1.27}], "agreement": {"margin": 0.03, "all methods but RPBE": {"on_each_member's_sign": {"agree": 3, "disagree": 0}, "on_each_pair's_order": {"agree": 2, "disagree": 0, "too_close_to_tell": 1}}, "all methods": {"on_each_member's_sign": {"agree": 3, "disagree": 0}, "on_each_pair's_order": {"agree": 2, "disagree": 0, "too_close_to_tell": 1}}, "rev-vdW-DF2 against r²SCAN+rVV10": {"on_each_member's_sign": {"agree": 3, "disagree": 0}, "on_each_pair's_order": {"agree": 2, "disagree": 0, "too_close_to_tell": 1}, "mean_difference": -0.543, "mean_absolute_difference_as_percent_of_the_mean_size": 13.3, "mean_absolute_difference_in_changes_between_members_as_percent_of_their_mean_size": 16.3}, "RPBE against r²SCAN+rVV10": {"on_each_member's_sign": {"agree": 3, "disagree": 0}, "on_each_pair's_order": {"agree": 2, "disagree": 0, "too_close_to_tell": 1}, "mean_difference": -2.0, "mean_absolute_difference_as_percent_of_the_mean_size": 48.7, "mean_absolute_difference_in_changes_between_members_as_percent_of_their_mean_size": 210.2}}}, {"quantity": "the energy of the whole removal from this site, in eV", "methods_and_checks": ["A model of a step in thermal atomic layer etching. Materials and reagents are varied systematically, so this pair needn't be a known or workable etch. Each value is the energy of its equation's right side less the left, so a large positive one is a very unfavourable step. What isn't in square brackets is a gas. Each gas is the one written molecule, though some would condense or form dimers, as those of Al and Ga do strongly. Plane-wave PAW DFT, with no zero-point terms. Learned potentials proposed the structures, r²SCAN+rVV10 converged them, and any other method is a single point on those. RPBE has no dispersion term, so can put a state that dispersion binds, as it does a large adsorbed molecule, far too high. This sort of step hasn't been checked against measurements on surfaces."], "members": [{"member": "1", "note": "[surface] + CO → [flat surface] + Co(CO). No carbonyl was checked against measurements, and these methods may all bind CO far too strongly. The hybrids bind two CO to gaseous CoCl₂, NiCl₂ and CuCl 24 to 59% more weakly than r²SCAN+rVV10 does.", "r²SCAN+rVV10": 2.37, "rev-vdW-DF2": 1.97, "RPBE": 1.67}, {"member": "2", "note": "[surface] + 2 CO → [flat surface] + Co(CO)₂. No carbonyl was checked against measurements, and these methods may all bind CO far too strongly. The hybrids bind two CO to gaseous CoCl₂, NiCl₂ and CuCl 24 to 59% more weakly than r²SCAN+rVV10 does.", "r²SCAN+rVV10": 0.22, "rev-vdW-DF2": -0.09, "RPBE": -0.22}, {"member": "3", "note": "[surface] + 3 CO → [flat surface] + Co(CO)₃. No carbonyl was checked against measurements, and these methods may all bind CO far too strongly. The hybrids bind two CO to gaseous CoCl₂, NiCl₂ and CuCl 24 to 59% more weakly than r²SCAN+rVV10 does.", "r²SCAN+rVV10": -1.42, "rev-vdW-DF2": -1.72, "RPBE": -1.58}, {"member": "4", "note": "[surface] + 4 CO → [flat surface] + Co(CO)₄. No carbonyl was checked against measurements, and these methods may all bind CO far too strongly. The hybrids bind two CO to gaseous CoCl₂, NiCl₂ and CuCl 24 to 59% more weakly than r²SCAN+rVV10 does.", "r²SCAN+rVV10": -3.14, "rev-vdW-DF2": -3.37, "RPBE": -2.96}], "agreement": {"margin": 0.03, "all methods but RPBE": {"on_each_member's_sign": {"agree": 3, "disagree": 1}, "on_each_pair's_order": {"agree": 6, "disagree": 0}}, "all methods": {"on_each_member's_sign": {"agree": 3, "disagree": 1}, "on_each_pair's_order": {"agree": 6, "disagree": 0}}, "rev-vdW-DF2 against r²SCAN+rVV10": {"on_each_member's_sign": {"agree": 3, "disagree": 1}, "on_each_pair's_order": {"agree": 6, "disagree": 0}, "mean_difference": -0.31, "mean_absolute_difference_as_percent_of_the_mean_size": 17.3, "mean_absolute_difference_in_changes_between_members_as_percent_of_their_mean_size": 2.9}, "RPBE against r²SCAN+rVV10": {"on_each_member's_sign": {"agree": 3, "disagree": 1}, "on_each_pair's_order": {"agree": 6, "disagree": 0}, "mean_difference": -0.28, "mean_absolute_difference_as_percent_of_the_mean_size": 20.7, "mean_absolute_difference_in_changes_between_members_as_percent_of_their_mean_size": 16.1}}}, {"quantity": "the energy of the whole removal from the bulk crystal, in eV", "methods_and_checks": ["A model of a step in thermal atomic layer etching. Materials and reagents are varied systematically, so this pair needn't be a known or workable etch. Each value is the energy of its equation's right side less the left, so a large positive one is a very unfavourable step. What isn't in square brackets is a gas. Each gas is the one written molecule, though some would condense or form dimers, as those of Al and Ga do strongly. Plane-wave PAW DFT, with no zero-point terms. Learned potentials proposed the structures, r²SCAN+rVV10 converged them, and any other method is a single point on those. RPBE has no dispersion term, so can put a state that dispersion binds, as it does a large adsorbed molecule, far too high. This sort of step hasn't been checked against measurements on surfaces."], "members": [{"member": "1", "note": "[Co's share of the crystal] + CO → Co(CO). No carbonyl was checked against measurements, and these methods may all bind CO far too strongly. The hybrids bind two CO to gaseous CoCl₂, NiCl₂ and CuCl 24 to 59% more weakly than r²SCAN+rVV10 does.", "r²SCAN+rVV10": 3.22, "rev-vdW-DF2": 3.04, "RPBE": 2.51}, {"member": "2", "note": "[Co's share of the crystal] + 2 CO → Co(CO)₂. No carbonyl was checked against measurements, and these methods may all bind CO far too strongly. The hybrids bind two CO to gaseous CoCl₂, NiCl₂ and CuCl 24 to 59% more weakly than r²SCAN+rVV10 does.", "r²SCAN+rVV10": 1.07, "rev-vdW-DF2": 0.99, "RPBE": 0.63}, {"member": "3", "note": "[Co's share of the crystal] + 3 CO → Co(CO)₃. No carbonyl was checked against measurements, and these methods may all bind CO far too strongly. The hybrids bind two CO to gaseous CoCl₂, NiCl₂ and CuCl 24 to 59% more weakly than r²SCAN+rVV10 does.", "r²SCAN+rVV10": -0.56, "rev-vdW-DF2": -0.65, "RPBE": -0.74}, {"member": "4", "note": "[Co's share of the crystal] + 4 CO → Co(CO)₄. No carbonyl was checked against measurements, and these methods may all bind CO far too strongly. The hybrids bind two CO to gaseous CoCl₂, NiCl₂ and CuCl 24 to 59% more weakly than r²SCAN+rVV10 does.", "r²SCAN+rVV10": -2.29, "rev-vdW-DF2": -2.3, "RPBE": -2.11}], "agreement": {"margin": 0.03, "all methods but RPBE": {"on_each_member's_sign": {"agree": 4, "disagree": 0}, "on_each_pair's_order": {"agree": 6, "disagree": 0}}, "all methods": {"on_each_member's_sign": {"agree": 4, "disagree": 0}, "on_each_pair's_order": {"agree": 6, "disagree": 0}}, "rev-vdW-DF2 against r²SCAN+rVV10": {"on_each_member's_sign": {"agree": 4, "disagree": 0}, "on_each_pair's_order": {"agree": 6, "disagree": 0}, "mean_difference": -0.09, "mean_absolute_difference_as_percent_of_the_mean_size": 5.0, "mean_absolute_difference_in_changes_between_members_as_percent_of_their_mean_size": 2.9}, "RPBE against r²SCAN+rVV10": {"on_each_member's_sign": {"agree": 4, "disagree": 0}, "on_each_pair's_order": {"agree": 6, "disagree": 0}, "mean_difference": -0.288, "mean_absolute_difference_as_percent_of_the_mean_size": 21.1, "mean_absolute_difference_in_changes_between_members_as_percent_of_their_mean_size": 16.1}}}]}